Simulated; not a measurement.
{"material": "Pcca BiGaO₃(001) on R-3c Ga₂O₃(01-12)", "family": "junctions of semiconductors and insulators", "design": {"substrate": "Ga2O3 R-3c", "film": "BiGaO3", "fit": 1}, "method": "One abrupt interface between two stoichiometric slabs in vacuum, at 0 K, with the film strained to the substrate. Indices are on the axes of each space group's standard setting. Each crystal was relaxed beforehand in r²SCAN+rVV10 in VASP. The learned potential PET-MAD ranked its faces and endings, and with D3 chose the arrangement, and but for magnetic metals and some other magnets set the film's thinning and inner displacements and each slab's far face, which DFT holds as they are. r²SCAN+rVV10 in our DFT code (PAW, 480 eV, dipole correction) relaxed up to 6 Å on each side of the interface, and the same atoms of each slab alone, for up to three pairs of endings. The values are those of the pair with the highest work of separation less the cost of its two cuts, which is the potential's less what the bare slabs gain in DFT. Band edges are those of the unstrained bulk crystals in HSE06, plus any spin–orbit shift from r²SCAN in VASP, lined up by the atoms' potentials in each slab's middle, and followed to the interface along any field there.", "check_against_measurements": {"summary": "The valence offsets were compared with published measurements on 103 pairs, whatever face was measured, and the conduction offsets on 40, many of them derived from measured gaps. They were 0.91 and 0.93 eV off (root mean square). Half of the valence offsets were within 0.38 eV, but 19 missed by over 1 eV, and the worst by 3.9 eV. Sorted afterwards, those with a face that is said to be made neutral by a partly filled plane, or with a warning of a field, did no better than predicting no change, and those with a gap of over 6 eV were about 1.2 eV off. The work and the dipole are unchecked. About a fifth of the library was added after this comparison: most of its magnets, ordered alloys and semimetals, every crystal of over 24 atoms, and those with Pr, Nd or a noble gas.", "properties": {"valence offset": {"bar": "missed, with a mean error in a change of 0.92 eV, against a bar of 0.35 and 1.76 for predicting no change", "least_change_taken_as_resolved": "0.95 eV"}, "conduction offset": {"bar": "missed, with a mean error in a change of 0.70 eV, against a bar of 0.35 and 1.42 for predicting no change", "least_change_taken_as_resolved": "0.95 eV"}}}, "known_limit": "Our DFT code often warns that a k-mesh, which is shifted off Γ, lacks the crystal's symmetry. For 107 bulk crystals with that warning, the HSE06 gaps were within 0.1 eV of VASP's. Its effect on the slabs is untested.", "warnings": ["Nothing tests how far the two crystals would react in time, or whether this interface could be grown. Other faces, endings or oxygen contents can give very different values."], "caution": "Some of these results are doubtful; see the notes after them.", "substrate": {"formula": "Ga2O3", "space_group": "R-3c", "lattice_lengths_A": [4.985, 4.985, 13.421], "face": "(01-12)", "cells_in_the_ending": 1, "outer_planes_before_relaxing": "O₂, Ga₂ at 0.3 Å, O₂ at 1.1 Å, Ga₂ at 1.9 Å", "on_the_relaxed_bare_face": "each element's outermost atom lies at a depth of 0.0 Å for O and 0.4 Å for Ga", "hse06_gap_eV": 4.63, "r2scan_rvv10_gap_without_spin_orbit_coupling_eV": 3.53, "spin_orbit_coupling_included": true, "bare_ionisation_energy_eV": 8.15, "bare_electron_affinity_eV": 3.52}, "film": {"formula": "BiGaO3", "space_group": "Pcca", "lattice_lengths_A": [5.413, 5.143, 9.878], "face": "(001)", "cells_in_the_ending": 1, "outer_planes_before_relaxing": "O, BiGa at 1.2 Å, O₂ at 2.0 Å, O₂ at 3.0 Å (the cut goes through a plane of O₂, and leaves it partly filled, with O)", "on_the_relaxed_bare_face": "each element's outermost atom lies at a depth of 0.0 Å for O, 1.0 Å for Bi and 1.3 Å for Ga", "note": "The lattice lengths are the unstrained crystal's, and the bare levels the strained film's.", "hse06_gap_eV": 2.94, "r2scan_rvv10_gap_without_spin_orbit_coupling_eV": 2.34, "spin_orbit_coupling_included": true, "bare_ionisation_energy_eV": 7.16, "bare_electron_affinity_eV": 4.22}, "fit": "1 cell of BiGaO₃(001) on 1 of Ga₂O₃(01-12), with [010] along [2-1-10], in 26.5 Å² and 90 atoms; the film is strained by −1.7% and −3.1% in the plane and +3.4% along its normal", "values": {"valence_offset_eV": 2.54, "conduction_offset_eV": 0.85, "work_of_separation_J_per_m2": 1.51, "shortest_distance_across_A": 1.83, "interface_dipole_eV": 1.55, "alignment": "staggered (type II), with the lower conduction edge in Ga₂O₃ and the higher valence edge in BiGaO₃"}, "standard_errors": {}, "definitions": {"valence_offset_eV": "The film's valence edge less the substrate's.", "conduction_offset_eV": "The film's conduction edge less the substrate's.", "work_of_separation_J_per_m2": "The energy to part the interface into two relaxed slabs, with the film still strained.", "shortest_distance_across_A": "The shortest distance between an atom of the substrate and one of the film.", "interface_dipole_eV": "How far joining raises the film's levels against the substrate's, from where a common vacuum level puts them."}, "search": ["the learned potential PET-MAD, with D3's dispersion, relaxed 32 placings, and has a work of separation of 1.56 J/m² for this one", "Ga₂O₃ ends, before relaxing and in one cell of its face, in O₂, Ga₂ at 0.3 Å, O₂ at 1.1 Å, Ga₂ at 1.9 Å", "BiGaO₃ ends, before relaxing and in one cell of its face, in O, BiGa at 1.2 Å, O₂ at 2.0 Å, O₂ at 3.0 Å (the cut goes through a plane of O₂, and leaves it partly filled, with O)"], "other_endings": [], "bonding": "shortest distance across 1.83 Å (O–Ga, the film's atom first); contacts within 1.17 times their covalent radii and 0.7 Å of both atoms' shortest: O–Ga 3.8 per nm² at 1.83 Å, Ga–O 3.8 per nm² at 2.03 Å", "structure": {"cell_A": [[4.985, 0.0, 0.0], [0.0, 5.32, 0.0], [0.0, 0.0, 51.2]], "symbols": "O O Ga Ga O O Ga Ga O O O O Ga Ga O O Ga Ga O O O O Ga Ga O O Ga Ga O O O O Ga Ga O O Ga Ga O O O O Ga Ga O O Ga Ga O O O Ga Bi O O O O Bi Ga O O Ga Bi O O O O Bi Ga O O Ga Bi O O O O Bi Ga O O Ga Bi O O O O Bi Ga O", "substrate_atoms": 50, "positions_from_the_learned_potential_A": [[0.73, 3.52, 6.67], [1.76, 0.87, 6.67], [2.32, 2.64, 7.09], [0.18, 5.3, 7.09], [4.03, 1.43, 7.66], [3.45, 4.09, 7.66], [4.94, 2.93, 8.47], [2.54, 0.27, 8.47], [1.71, 2.19, 8.9], [0.78, 4.85, 8.9], [3.26, 0.43, 10.25], [4.22, 3.09, 10.25], [0.0, 4.99, 10.62], [2.49, 2.33, 10.63], [1.51, 3.79, 11.38], [0.98, 1.13, 11.38], [2.49, 5.26, 12.15], [4.99, 2.6, 12.15], [4.23, 4.5, 12.48], [3.25, 1.84, 12.48], [0.76, 2.76, 13.91], [1.74, 0.1, 13.91], [2.49, 2.0, 14.25], [4.99, 4.66, 14.25], [4.01, 0.81, 15.01], [3.47, 3.47, 15.01], [4.99, 2.28, 15.78], [2.49, 4.94, 15.78], [1.74, 1.52, 16.12], [0.76, 4.18, 16.12], [3.25, 5.1, 17.54], [4.23, 2.44, 17.54], [4.99, 4.33, 17.88], [2.49, 1.67, 17.88], [1.51, 3.13, 18.65], [0.98, 0.48, 18.67], [2.49, 4.61, 19.39], [0.01, 1.95, 19.41], [4.21, 3.83, 19.74], [3.26, 1.2, 19.78], [0.79, 2.15, 21.22], [1.73, 4.7, 21.13], [2.58, 1.42, 21.54], [4.98, 3.99, 21.46], [4.07, 0.13, 22.21], [3.58, 2.86, 22.44], [0.15, 1.58, 23.1], [2.46, 4.39, 22.9], [1.9, 0.85, 23.26], [0.93, 3.56, 23.71], [1.06, 3.37, 44.53], [0.4, 2.36, 43.2], [2.54, 4.48, 43.51], [3.6, 2.49, 42.87], [1.25, 0.87, 42.54], [1.28, 3.56, 41.89], [3.59, 5.11, 41.36], [2.66, 1.72, 41.04], [0.18, 4.46, 40.71], [4.63, 2.99, 39.66], [1.01, 0.35, 39.59], [0.29, 1.69, 38.5], [2.79, 4.35, 38.22], [3.94, 0.87, 37.56], [1.63, 2.51, 37.56], [1.63, 5.17, 36.57], [3.95, 3.52, 36.58], [2.79, 1.69, 35.91], [0.29, 4.34, 35.63], [0.98, 3.01, 34.51], [4.6, 0.35, 34.51], [0.3, 1.68, 33.39], [2.79, 4.35, 33.11], [3.94, 2.5, 32.46], [1.63, 0.86, 32.44], [1.63, 3.52, 31.47], [3.94, 5.17, 31.46], [2.79, 1.69, 30.8], [0.3, 4.35, 30.52], [4.56, 3.03, 29.44], [0.97, 0.35, 29.42], [0.35, 1.75, 28.32], [2.96, 4.4, 27.94], [4.09, 0.92, 27.28], [1.86, 2.47, 27.63], [1.92, 5.06, 26.13], [4.25, 3.54, 26.35], [2.84, 1.77, 25.71], [0.36, 4.57, 25.3], [4.63, 0.87, 24.72]], "relaxed_positions_A": [[0.73, 3.52, 6.67], [1.76, 0.87, 6.67], [2.32, 2.64, 7.09], [0.18, 5.3, 7.09], [4.03, 1.43, 7.66], [3.45, 4.09, 7.66], [4.94, 2.93, 8.47], [2.54, 0.27, 8.47], [1.71, 2.19, 8.9], [0.78, 4.85, 8.9], [3.26, 0.43, 10.25], [4.22, 3.09, 10.25], [0.0, 4.99, 10.62], [2.49, 2.33, 10.63], [1.51, 3.79, 11.38], [0.98, 1.13, 11.38], [2.49, 5.26, 12.15], [4.99, 2.6, 12.15], [4.23, 4.5, 12.48], [3.25, 1.84, 12.48], [0.76, 2.76, 13.91], [1.74, 0.1, 13.91], [2.49, 2.0, 14.25], [4.99, 4.66, 14.25], [4.01, 0.81, 15.01], [3.47, 3.47, 15.01], [4.99, 2.28, 15.78], [2.49, 4.94, 15.78], [1.74, 1.52, 16.12], [0.76, 4.18, 16.12], [3.25, 5.1, 17.54], [4.23, 2.44, 17.54], [4.99, 4.33, 17.88], [2.49, 1.67, 17.88], [1.51, 3.14, 18.63], [0.98, 0.48, 18.65], [2.49, 4.61, 19.39], [0.02, 1.96, 19.42], [4.21, 3.83, 19.73], [3.25, 1.21, 19.76], [0.79, 2.16, 21.2], [1.73, 4.7, 21.12], [2.58, 1.43, 21.54], [4.98, 4.0, 21.48], [4.07, 0.15, 22.18], [3.57, 2.88, 22.41], [0.15, 1.59, 23.1], [2.45, 4.4, 22.91], [1.89, 0.86, 23.24], [0.89, 3.57, 23.64], [1.05, 3.36, 44.52], [0.39, 2.35, 43.19], [2.53, 4.47, 43.5], [3.59, 2.47, 42.86], [1.25, 0.85, 42.53], [1.27, 3.54, 41.88], [3.58, 5.1, 41.35], [2.66, 1.7, 41.03], [0.17, 4.45, 40.7], [4.63, 2.97, 39.65], [1.01, 0.34, 39.58], [0.29, 1.68, 38.49], [2.78, 4.33, 38.21], [3.94, 0.86, 37.55], [1.62, 2.5, 37.55], [1.63, 5.15, 36.56], [3.94, 3.51, 36.57], [2.78, 1.68, 35.9], [0.29, 4.33, 35.62], [0.97, 3.0, 34.5], [4.59, 0.34, 34.5], [0.29, 1.67, 33.38], [2.78, 4.34, 33.1], [3.93, 2.49, 32.45], [1.62, 0.85, 32.43], [1.62, 3.51, 31.46], [3.93, 5.15, 31.45], [2.78, 1.68, 30.79], [0.29, 4.34, 30.51], [4.54, 3.03, 29.4], [0.96, 0.32, 29.37], [0.34, 1.74, 28.32], [2.95, 4.4, 27.95], [4.1, 0.9, 27.25], [1.86, 2.46, 27.64], [1.92, 5.04, 26.09], [4.26, 3.52, 26.34], [2.83, 1.78, 25.73], [0.33, 4.58, 25.31], [4.58, 0.84, 24.68]], "largest_force_eV_per_A": 0.066}, "notes_on_the_results": {"warnings": ["BiGaO₃'s bare levels, and so the dipole, are those of its partly filled plane, and may be far from a real surface's. So may the line-up, where the crystals hardly bond."]}, "run_times": ["structure search with the learned potential PET-MAD and D3 (90 atoms): 241 s on 16 vCPUs (AMD EPYC).", "r²SCAN+rVV10 potentials and edges of a bulk crystal in our DFT code, 2 runs (10 to 20 atoms): 5 to 7 s each on 16 vCPUs (AMD EPYC).", "HSE06 band edges of a bulk crystal in our DFT code (10 atoms): 7 s on 16 vCPUs (AMD EPYC).", "HSE06 band edges of a bulk crystal in our DFT code (20 atoms): 26 s on 60 vCPUs (AMD EPYC).", "r²SCAN+rVV10 relaxation of a slab in our DFT code, 3 runs (40 to 90 atoms): 38 to 264 s each on 16 vCPUs (AMD EPYC).", "r²SCAN+rVV10 single point of a slab in our DFT code, 3 runs (40 to 90 atoms): 17 to 58 s each on 16 vCPUs (AMD EPYC)."]}